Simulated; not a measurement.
{"material": "amorphous Ge₂₁Si₁₂S₆₇", "family": "chalcogenide glasses", "design": {"Ge": 21, "As": 0, "Sb": 0, "Si": 12, "Ga": 0, "chalcogens": {"S": 100}}, "nominal_atomic_percent": {"Ge": 21, "Si": 12, "S": 67.0}, "method": "One small cell of this glass, which a learned potential quenched from the melt. r²SCAN-D3 in the DFT code relaxed the atoms without spin, in a cell whose volume the potential had set, and HSE06 was run on the result. A gap lies between a cell's highest filled and lowest empty levels at Γ. The gap without tail states leaves about four orbitals per hundred atoms out of each band. The formation energy is from the elements' crystals, with no correction. The quench is many orders of magnitude faster than any real melt's, and the glass has no hydrogen or pores, so a deposited film may be denser or lighter. This composition may crystallise or unmix when it is really melted. In tests r²SCAN-D3 lowered the potential's resting cells by 20 to 75 meV/atom, so the potential's structures are approximate.", "check_against_measurements": "None of these values has been checked against measurements.", "atoms_in_the_cell": {"Ge": 17, "S": 54, "Si": 10}, "shows_crystalline_order": false, "formation_energy_ev_per_atom": -0.408, "r2scan_gap_ev": 1.602, "r2scan_gap_without_tail_states_ev": 2.475, "hse06_gap_ev": 2.19, "hse06_gap_without_tail_states_ev": 3.222, "relaxation": {"converged": true, "steps": 36, "energy_change_ev": -2.236, "largest_force_left_ev_per_angstrom": 0.046}, "structure_from_the_learned_potential": {"cubic_cell_side_angstrom": 13.762, "positions_angstrom": {"Ge": [[9.269, 8.788, 9.083], [7.481, 7.658, 12.032], [7.38, 1.78, 0.574], [10.173, 5.763, 7.579], [9.138, 13.26, 4.011], [12.813, 13.206, 13.066], [3.756, 6.823, 6.555], [6.694, 13.282, 6.504], [10.021, 3.116, 4.879], [6.335, 4.399, 13.173], [10.833, 3.344, 11.386], [4.345, 1.455, 7.305], [6.991, 12.417, 1.344], [12.147, 4.085, 3.116], [9.258, 12.318, 8.598], [2.62, 10.676, 3.052], [0.799, 4.906, 1.703]], "S": [[5.514, 1.092, 5.474], [9.421, 3.746, 6.945], [2.324, 10.729, 0.736], [5.609, 8.546, 11.144], [1.552, 8.58, 3.387], [10.836, 5.446, 9.776], [2.86, 5.707, 4.876], [7.487, 8.17, 0.44], [0.727, 12.039, 3.344], [4.561, 9.224, 12.803], [1.429, 6.501, 0.308], [13.156, 3.548, 11.329], [10.048, 4.751, 3.339], [8.288, 0.41, 7.778], [11.477, 8.915, 8.792], [12.867, 12.897, 10.876], [6.216, 2.329, 12.391], [2.83, 4.004, 1.925], [9.901, 9.719, 5.72], [7.969, 10.504, 8.407], [13.028, 10.005, 5.895], [12.146, 2.473, 4.649], [8.485, 1.634, 4.184], [5.26, 12.073, 7.775], [7.637, 11.933, 5.008], [7.042, 11.606, 13.018], [9.145, 12.676, 1.851], [3.201, 5.015, 9.923], [5.435, 2.532, 8.924], [2.277, 7.743, 7.946], [12.565, 11.359, 0.483], [5.937, 10.625, 2.193], [4.44, 5.547, 12.887], [2.89, 3.086, 6.909], [8.405, 7.072, 7.937], [5.829, 0.472, 1.716], [6.985, 3.937, 1.466], [11.071, 0.83, 13.068], [10.705, 1.737, 9.65], [11.312, 12.81, 4.456], [0.203, 4.727, 8.082], [11.347, 12.366, 7.809], [13.619, 5.692, 3.553], [4.496, 7.225, 2.072], [3.548, 13.236, 7.939], [9.387, 12.535, 10.823], [0.315, 6.775, 10.547], [12.944, 3.484, 1.111], [0.892, 0.156, 0.281], [4.531, 8.479, 5.302], [9.334, 8.662, 11.306], [7.782, 5.456, 11.787], [5.396, 5.674, 7.497], [11.702, 6.647, 6.177]], "Si": [[6.247, 9.884, 0.222], [11.533, 8.71, 6.673], [3.366, 5.811, 0.928], [12.946, 5.084, 9.928], [10.982, 0.175, 11.009], [0.721, 11.987, 1.251], [11.316, 11.299, 5.946], [4.169, 4.106, 8.266], [1.583, 6.056, 9.016], [3.297, 7.52, 3.829]]}}, "structure_relaxed_by_dft": {"cubic_cell_side_angstrom": 13.762, "positions_angstrom": {"Ge": [[9.198, 8.636, 9.138], [7.732, 7.697, 12.312], [7.708, 1.973, 1.251], [10.0, 5.709, 7.404], [8.802, 13.135, 3.872], [13.148, 13.504, 12.719], [3.942, 6.931, 6.663], [6.34, 13.145, 6.588], [9.966, 2.96, 4.815], [6.622, 4.363, 13.568], [10.89, 3.247, 11.082], [4.173, 1.418, 7.785], [6.394, 12.66, 1.289], [12.284, 3.772, 3.23], [8.953, 12.136, 8.715], [3.043, 10.656, 2.127], [1.05, 4.621, 1.952]], "S": [[5.32, 1.237, 5.904], [9.047, 3.825, 6.686], [2.277, 10.646, 0.063], [5.924, 8.452, 11.191], [2.268, 9.119, 3.502], [10.896, 5.419, 9.473], [2.706, 6.148, 4.98], [7.639, 8.768, 0.517], [2.177, 12.62, 2.695], [4.561, 8.754, 12.713], [1.678, 6.257, 0.578], [13.212, 3.772, 11.096], [10.139, 4.314, 3.052], [7.55, 0.053, 8.309], [11.312, 8.939, 8.57], [13.03, 12.868, 10.609], [7.096, 2.405, 12.743], [3.106, 3.839, 2.301], [9.444, 9.567, 5.625], [7.757, 10.276, 8.618], [12.649, 10.001, 5.686], [12.076, 2.303, 4.922], [8.315, 1.46, 4.51], [4.573, 11.876, 7.173], [7.27, 11.934, 4.97], [6.229, 11.87, 12.958], [8.537, 12.357, 1.778], [2.944, 5.195, 10.148], [5.163, 2.601, 9.421], [2.627, 8.061, 8.081], [12.938, 12.071, 0.658], [5.368, 10.555, 2.135], [4.619, 5.226, 13.048], [2.547, 2.899, 7.419], [8.24, 6.953, 8.0], [5.531, 0.709, 1.903], [6.818, 4.058, 1.961], [11.275, 0.973, 12.71], [10.821, 1.631, 9.312], [10.932, 12.456, 3.993], [0.319, 5.252, 7.832], [10.705, 12.506, 7.358], [13.657, 5.444, 3.679], [4.839, 7.004, 2.189], [3.866, 13.121, 8.653], [9.563, 12.41, 10.831], [0.196, 7.132, 10.455], [13.311, 3.056, 1.383], [1.461, 0.37, 13.254], [5.163, 8.325, 5.418], [9.556, 8.501, 11.322], [8.209, 5.566, 12.48], [5.22, 5.341, 7.488], [11.344, 6.617, 5.882]], "Si": [[5.941, 9.951, 0.055], [11.181, 8.663, 6.458], [3.632, 5.552, 1.127], [13.041, 5.314, 9.709], [11.122, 0.11, 10.688], [1.274, 12.422, 0.758], [10.833, 11.182, 5.686], [3.884, 4.087, 8.614], [1.62, 6.453, 9.043], [3.778, 7.635, 3.919]]}}, "run_times": ["a learned potential's quench at 0.5 K/ps in LAMMPS, 4 melts to a run, 4 runs (400 atoms): 5,088 to 7,165 s each on 4 vCPUs (AMD EPYC, Intel Xeon).", "a learned potential's quench of 6 small cells in LAMMPS (81 atoms): 200 s on 4 vCPUs (AMD EPYC).", "r²SCAN-D3 relaxation, 6 runs (80 to 82 atoms): 71 to 868 s each on 16 vCPUs (AMD EPYC, Intel Xeon).", "r²SCAN-D3 single point, 6 runs (80 to 82 atoms): 8 to 15 s each on 16 vCPUs (AMD EPYC, Intel Xeon).", "HSE06 single point, 6 runs (80 to 82 atoms): 17 to 53 s each on 16 vCPUs (AMD EPYC, Intel Xeon)."]}